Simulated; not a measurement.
{"property": "how strain changes a point defect's energies", "host": "θ-Al2O3", "formula": "Al2O3", "defect": "N on a site of O paired with a vacancy of Al", "symbol": "N_O–v_Al", "method": "Plane-wave PAW DFT, in a supercell of 190 sites with one k-point away from Γ, Gaussian smearing of 0.01 eV and no symmetry, at 0 K and without vibrations, dispersion or spin–orbit coupling. Each charge starts from its own lowest site, structure and spin, which a search of many sites, rebonded shapes and random moves had found in r²SCAN and HSE06, without strain and with an older build. HSE06 relaxed the atoms to 0.005 eV/Å without strain, and to 0.01 at each strain of the series. DD-r²SCAN and r²SCAN each moved the atoms again, without strain. Each method has its own lattice and elastic constants, and its cutoff's middle is 510 eV in HSE06, 570 eV in DD-r²SCAN and 570 eV in r²SCAN. DD-r²SCAN is a dielectric-dependent global hybrid on r²SCAN, whose 33.2% of exact exchange is the inverse of r²SCAN's optical permittivity. Each relaxed cell was searched for lower electronic states, with an open shell's net spin held. A strained one starts from the unstrained structure and magnetic order, so another form may come lower under strain. Dipoles come from the stress less the perfect supercell's, averaged over the defect's own symmetry. Charged formation energies have Kumagai and Oba's correction, with r²SCAN's static permittivity and its slope in the strain. Their dipoles take the band edge's own slope, in place of the program's estimated offset.", "known_error": "Against measurements, and as a share of their mean size, HSE06 missed the volumes of 12 dopants in Si, Ge, GaAs and diamond by 20% on average, the pressure shifts of 16 levels in Si, Ge, GaAs and InP by 19%, and the traceless dipoles of 6 defects in Si and diamond by 26%, with every clear sign right. Most of those levels' shifts are largely the band's own. No other host was checked, and so no oxide or nitride.", "definitions": "Strain and stress are positive in tension. The conventional cell's a lies along x and its b in the plane of x and y, and tensors are listed as xx, yy, zz, yz, xz and xy. The elastic dipole is minus the formation energy's slope in the strain, with the atoms' chemical potentials fixed. The relaxation volume is that energy's slope in the pressure, where 1 Å³ is 6.24 meV/GPa. It's the crystal's change of volume at a fixed number of sites. An atom's listed neighbours are only its nearest, and may leave out bonds that are over about a tenth longer. So these volumes and the series leave out the new site that a vacancy's atom may take elsewhere, which its formation volume and enthalpy would include. A charged defect's values depend on where its electrons go, and have the Fermi level tied to the valence band's top unless they name the conduction band. Where a strain splits either edge, dipoles and slopes take its mean, while the series takes the highest valence state and the lowest conduction one. Under biaxial strain the crystal is a film on the named plane with a free face, and under uniaxial stress a bar along the named direction with free sides, both by linear elasticity. The values hold only for the printed form and its copies under the host's symmetry. Any form on an unlike site or along an unlike bond wasn't strained, though it can lie close in energy and have slopes of the other sign.", "notes": ["By the search it can also take the charge -4, -3, +2, +3 and +4, at which it wasn't strained.", "All the methods share a supercell and k-point that needn't have the host's symmetry. Where an unpaired electron has nearly equal orbitals to choose from, that can pick one or turn the dipole."], "host_crystal": {"space_group": "C2/m", "a_b_c_Å": {"HSE06": [11.802, 2.908, 5.615], "DD-r²SCAN": [11.706, 2.886, 5.578], "r²SCAN": [11.809, 2.91, 5.621]}, "β_in_HSE06_degrees": 104.1, "volume_per_atom_Å3": {"HSE06": 9.35, "DD-r²SCAN": 9.14, "r²SCAN": 9.37}, "bulk_modulus_GPa": {"HSE06": 203, "DD-r²SCAN": 219, "r²SCAN": 203}, "elastic_constants_in_HSE06_GPa": {"C11": 295, "C12": 123, "C13": 148, "C15": -30, "C22": 427, "C23": 72, "C25": 16, "C33": 443, "C35": 16, "C44": 81, "C46": 23, "C55": 112, "C66": 132}, "band_gap_eV": {"HSE06": 6.6, "DD-r²SCAN": 8.9, "r²SCAN": 5.57}, "gap_under_pressure_meV_per_GPa": {"HSE06": 45.4, "DD-r²SCAN": 45.2, "r²SCAN": 44.9}, "dipole_to_add_per_unit_charge_for_the_conduction_band_in_HSE06_eV": [8.7, 9.1, 10.5, 0.0, -1.7, 0.0]}, "states": [{"charge": 1, "net_spin_μB": 1, "structure_in_HSE06": {"point_group_within_0.04_Å": "1", "in_words": "One N lies between the sites, with 1 O at 1.18 Å. One Al lies between the sites, with 6 O at 1.85 to 2.00 Å. A site of Al, which in the perfect crystal has 4 neighbours at a mean 1.76 Å, is empty, with 3 O at 1.73 to 1.79 Å and 1 O at 1.98 Å from its middle. A site of Al, which in the perfect crystal has 4 neighbours at a mean 1.76 Å, is empty, with 2 O at 1.72 Å and 1 O at 1.89 Å from its middle. A site of O, which in the perfect crystal has 3 neighbours at a mean 1.83 Å, is empty, with 2 Al at 2.14 to 2.15 Å from its middle. The largest moments, in μB, are 0.64 on N and 0.20 on O.", "nearest_atoms_Å": ["N 1.20 -0.38 2.51", "Al -0.05 0.12 0.12", "O 0.95 -0.01 3.60", "O 0.30 1.47 -1.09", "O 0.30 -1.28 -1.06", "O -0.35 -1.28 1.46", "O -0.35 1.46 1.43", "O -1.96 0.08 0.00", "O 1.94 0.11 0.34", "Al -0.71 -1.55 -4.42", "Al -0.71 1.75 -4.41"]}, "Bader_charges_and_volumes_in_HSE06": "N +0.50 e and 8.4 Å³; Al +2.59 e and 3.2 Å³; the perfect host's Al +2.58 e and 3.3 Å³; the perfect host's O -1.72 e and 13.4 Å³", "elastic_dipole_eV": {"HSE06": [0.0, -2.8, 11.7, -2.2, -4.1, -0.1], "DD-r²SCAN": [0.0, -3.2, 12.3, -1.8, -4.0, -0.1], "r²SCAN": [-0.4, -3.6, 11.0, -2.5, -4.1, -0.1]}, "relaxation_volume_Å3": {"HSE06": 1.6, "DD-r²SCAN": 1.5, "r²SCAN": 1.2}, "relaxation_volume_with_the_Fermi_level_at_the_conduction_band_Å3": {"HSE06": 8.9, "DD-r²SCAN": 8.7, "r²SCAN": 8.4}, "slopes_of_the_formation_energy": {"meV_per_%_of_biaxial_strain": {"(0 0 1)": {"HSE06": 96, "DD-r²SCAN": 104, "r²SCAN": 104}}, "meV_per_%_of_strain_under_uniaxial_stress": {"[1 0 0]": {"HSE06": 43, "DD-r²SCAN": 44, "r²SCAN": 43}}}}, {"charge": 0, "net_spin_μB": 2, "structure_in_HSE06": {"point_group_within_0.04_Å": "1", "in_words": "One N lies between the sites, with 1 O at 1.26 Å. One Al lies between the sites, with 6 O at 1.89 to 1.97 Å. A site of Al, which in the perfect crystal has 4 neighbours at a mean 1.76 Å, is empty, with 4 O at 1.74 to 1.91 Å from its middle. A site of Al, which in the perfect crystal has 4 neighbours at a mean 1.76 Å, is empty, with 2 O at 1.73 Å and 1 O at 1.89 Å from its middle. A site of O, which in the perfect crystal has 3 neighbours at a mean 1.83 Å, is empty, with 2 Al at 2.14 to 2.15 Å from its middle. The largest moments, in μB, are 1.24 on N and 0.39 on O.", "nearest_atoms_Å": ["N 1.92 0.00 3.12", "Al -0.20 0.00 0.04", "O 0.71 -0.02 3.48", "O 0.13 -1.36 -1.22", "O 0.13 1.37 -1.22", "O -0.55 1.39 1.27", "O -0.54 -1.39 1.28", "O -2.14 0.01 -0.17", "O 1.76 0.00 0.26", "Al -0.89 1.65 -4.58", "Al -0.89 -1.65 -4.59"]}, "Bader_charges_and_volumes_in_HSE06": "N -0.07 e and 9.9 Å³; Al +2.60 e and 3.2 Å³", "elastic_dipole_eV": {"HSE06": [1.7, -3.0, 13.6, -0.1, -8.8, 0.0], "DD-r²SCAN": [2.7, -3.1, 13.5, -0.1, -9.4, 0.0], "r²SCAN": [1.3, -3.4, 13.3, -0.1, -8.9, 0.0]}, "relaxation_volume_Å3": {"HSE06": 2.5, "DD-r²SCAN": 2.5, "r²SCAN": 2.2}, "slopes_of_the_formation_energy": {"meV_per_%_of_biaxial_strain": {"(0 0 1)": {"HSE06": 98, "DD-r²SCAN": 92, "r²SCAN": 105}}, "meV_per_%_of_strain_under_uniaxial_stress": {"[1 0 0]": {"HSE06": 47, "DD-r²SCAN": 40, "r²SCAN": 50}}}}, {"charge": -2, "net_spin_μB": 2, "structure_in_HSE06": {"point_group_within_0.04_Å": "1", "in_words": "One N has 2 Al at 1.93 Å, and lies on a site of O, which in the perfect crystal has 3 neighbours at a mean 1.83 Å. One Al lies between the sites, with 6 O at 1.84 to 1.96 Å. One Al lies between the sites, with 4 O at 1.81 to 1.84 Å and 2 O at 2.07 to 2.08 Å. A site of Al, which in the perfect crystal has 4 neighbours at a mean 1.76 Å, is empty, with 3 O at 1.76 to 1.83 Å and 1 N at 1.86 Å from its middle. A site of Al, which in the perfect crystal has 4 neighbours at a mean 1.76 Å, is empty, with 3 O at 1.75 to 1.79 Å and 1 O at 1.97 Å from its middle. A site of Al, which in the perfect crystal has 4 neighbours at a mean 1.76 Å, is empty, with 2 O at 1.67 to 1.68 Å and 2 O at 1.83 to 1.89 Å from its middle. The largest moments, in μB, are 1.58 on N.", "nearest_atoms_Å": ["Al -0.63 -0.01 0.60", "N 0.42 -0.01 3.96", "Al 0.13 0.01 -2.35", "O -0.30 1.30 -0.80", "O -0.30 -1.31 -0.79", "O 1.77 0.00 -1.59", "O -0.97 1.40 1.74", "O 0.33 -1.43 -3.49", "O -0.97 -1.43 1.74", "O 0.33 1.44 -3.49", "O 1.28 0.00 0.83", "O -1.64 0.01 -2.87", "O -2.57 -0.01 0.33", "Al 0.09 1.56 5.04", "Al 0.10 -1.58 5.02", "O 2.79 0.01 -4.68"]}, "Bader_charges_and_volumes_in_HSE06": "N -0.92 e and 14.9 Å³; Al +2.59 e and 3.1 Å³; Al +2.58 e and 3.1 Å³", "elastic_dipole_eV": {"HSE06": [4.5, -13.4, 8.5, 0.3, -2.2, 0.1], "DD-r²SCAN": [3.9, -14.8, 8.2, 0.4, -2.0, 0.1], "r²SCAN": [4.0, -13.5, 7.6, 0.3, -1.7, 0.1]}, "relaxation_volume_Å3": {"HSE06": 0.0, "DD-r²SCAN": -0.6, "r²SCAN": -0.4}, "relaxation_volume_with_the_Fermi_level_at_the_conduction_band_Å3": {"HSE06": -14.5, "DD-r²SCAN": -15.1, "r²SCAN": -14.7}, "slopes_of_the_formation_energy": {"meV_per_%_of_biaxial_strain": {"(0 0 1)": {"HSE06": 136, "DD-r²SCAN": 155, "r²SCAN": 137}}, "meV_per_%_of_strain_under_uniaxial_stress": {"[1 0 0]": {"HSE06": -44, "DD-r²SCAN": -43, "r²SCAN": -45}}}}], "levels": [{"transition": "(+1/0)", "above_the_valence_band_eV": {"HSE06": 2.45, "DD-r²SCAN": 3.34, "r²SCAN": 1.69}, "growth_of_its_distance_from_the_valence_band_meV_per_GPa": {"HSE06": 5, "DD-r²SCAN": 6, "r²SCAN": 6}, "growth_of_its_distance_from_the_conduction_band_meV_per_GPa": {"HSE06": 40, "DD-r²SCAN": 39, "r²SCAN": 39}}, {"transition": "(0/-2)", "above_the_valence_band_eV": {"HSE06": 2.63, "DD-r²SCAN": 3.63, "r²SCAN": 1.7}, "growth_of_its_distance_from_the_valence_band_meV_per_GPa": {"HSE06": -8, "DD-r²SCAN": -10, "r²SCAN": -8}, "growth_of_its_distance_from_the_conduction_band_meV_per_GPa": {"HSE06": 53, "DD-r²SCAN": 55, "r²SCAN": 53}}], "agreement_of_the_methods": "Each of the defect's volumes and slopes has 3 methods. Of the 14 that aren't close to zero, they agree on every sign, and their range is a median 10% of the largest size. They agree on the order of the charges' volumes.", "series_in_HSE06": {"hydrostatic_pressure": {"volume_change_%": [-1.5, 0.0, 1.5], "pressure_GPa": [3.14, 0.0, -2.96], "band_gap_eV": [6.74, 6.601, 6.464], "charge_+1": {"change_in_formation_energy_meV": [26, 0, -38], "the_same_at_the_conduction_band_meV": [166, 0, -174], "mean_distance_from_N_to_its_1_nearest_O_Å": [1.178, 1.177, 1.176], "mean_distance_from_an_empty_site_of_Al_to_its_neighbours_less_any_that_has_left_its_site_Å": [1.78, 1.793, 1.807]}, "charge_0": {"change_in_formation_energy_meV": [42, 0, -52], "mean_distance_from_N_to_its_1_nearest_O_Å": [1.258, 1.259, 1.26], "mean_distance_from_an_empty_site_of_Al_to_its_neighbours_less_any_that_has_left_its_site_Å": [1.781, 1.797, 1.813]}, "charge_-2": {"change_in_formation_energy_meV": [-12, 0, -6], "mean_distance_from_N_to_its_2_nearest_Al_Å": [1.926, 1.928, 1.931], "mean_distance_from_an_empty_site_of_Al_to_its_neighbours_less_any_that_has_left_its_site_Å": [1.785, 1.8, 1.815]}, "(+1/0)_above_the_valence_band_eV": [2.465, 2.449, 2.435], "(0/-2)_above_the_valence_band_eV": [2.604, 2.631, 2.653]}, "biaxial_strain_on_(0 0 1)": {"strain_%": [-2.0, -1.0, 0.0, 1.0, 2.0], "stress_GPa": [-8.42, -4.26, 0.0, 4.25, 8.42], "volume_change_per_unit_strain": 1.5, "band_gap_eV": [6.832, 6.719, 6.601, 6.475, 6.341], "rise_of_the_valence_top_beyond_its_mean_slope_meV": [-4, 0, 0, 0, -1], "charge_+1": {"change_in_formation_energy_meV": [-204, -100, 0, 87, 153], "the_same_at_the_conduction_band_meV": [27, 19, 0, -39, -106], "mean_distance_from_N_to_its_1_nearest_O_Å": [1.178, 1.177, 1.177, 1.177, 1.176], "mean_distance_from_an_empty_site_of_Al_to_its_neighbours_less_any_that_has_left_its_site_Å": [1.778, 1.785, 1.793, 1.803, 1.813]}, "charge_0": {"change_in_formation_energy_meV": [-212, -104, 0, 88, 153], "mean_distance_from_N_to_its_1_nearest_O_Å": [1.254, 1.256, 1.259, 1.262, 1.265], "mean_distance_from_an_empty_site_of_Al_to_its_neighbours_less_any_that_has_left_its_site_Å": [1.777, 1.787, 1.797, 1.809, 1.823]}, "charge_-2": {"change_in_formation_energy_meV": [-328, -155, 0, 126, 216], "mean_distance_from_N_to_its_2_nearest_Al_Å": [1.921, 1.924, 1.928, 1.933, 1.939], "mean_distance_from_an_empty_site_of_Al_to_its_neighbours_less_any_that_has_left_its_site_Å": [1.78, 1.789, 1.8, 1.812, 1.824]}, "(+1/0)_above_the_valence_band_eV": [2.441, 2.445, 2.449, 2.451, 2.449], "(0/-2)_above_the_valence_band_eV": [2.573, 2.605, 2.631, 2.649, 2.662]}, "uniaxial_stress_along_[1 0 0]": {"strain_%": [-1.0, 0.0, 1.0], "stress_GPa": [-2.06, 0.0, 2.1], "volume_change_per_unit_strain": 0.44, "band_gap_eV": [6.627, 6.601, 6.574], "charge_+1": {"change_in_formation_energy_meV": [-41, 0, 44], "the_same_at_the_conduction_band_meV": [-14, 0, 17], "mean_distance_from_N_to_its_1_nearest_O_Å": [1.176, 1.177, 1.177], "mean_distance_from_an_empty_site_of_Al_to_its_neighbours_less_any_that_has_left_its_site_Å": [1.792, 1.793, 1.796]}, "charge_0": {"change_in_formation_energy_meV": [-45, 0, 47], "mean_distance_from_N_to_its_1_nearest_O_Å": [1.257, 1.259, 1.261], "mean_distance_from_an_empty_site_of_Al_to_its_neighbours_less_any_that_has_left_its_site_Å": [1.794, 1.797, 1.801]}, "charge_-2": {"change_in_formation_energy_meV": [42, 0, -46], "mean_distance_from_N_to_its_2_nearest_Al_Å": [1.931, 1.928, 1.926], "mean_distance_from_an_empty_site_of_Al_to_its_neighbours_less_any_that_has_left_its_site_Å": [1.797, 1.8, 1.803]}, "(+1/0)_above_the_valence_band_eV": [2.445, 2.449, 2.453], "(0/-2)_above_the_valence_band_eV": [2.674, 2.631, 2.584]}}, "run_times": ["HSE06 relaxation and search for lower states of the perfect supercell, in the DFT code (190 atoms): 25 s on one H200.", "HSE06 relaxation and search for lower states, in the DFT code, 3 runs (189 atoms): 28 to 34 s each on one H100.", "HSE06 relaxations and searches for lower states under strain of the perfect supercell, in the DFT code, 3 runs (190 atoms): 43 to 73 s each on one H200.", "HSE06 relaxations and searches for lower states under strain, in the DFT code, 3 runs (189 atoms): 155 to 196 s each on one H100.", "DD-r²SCAN relaxation and search for lower states of the perfect supercell, in the DFT code (190 atoms): 34 s on one H200.", "DD-r²SCAN relaxation and search for lower states, in the DFT code, 3 runs (189 atoms): 36 to 53 s each on one H100.", "r²SCAN relaxation and search for lower states of the perfect supercell, in the DFT code (190 atoms): 121 s on 8 vCPUs (AMD EPYC).", "r²SCAN relaxation and search for lower states, in the DFT code, 3 runs (189 atoms): 224 to 249 s each on 8 vCPUs (Intel Xeon)."]}